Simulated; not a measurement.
{"formula": "Ca3Y2Sb3O14", "space_group": "C2/m", "property": "orbital make-up of the electronic states", "method": {"name": "r²SCAN, with Löwdin's projections of the states", "program": "our DFT code", "known_error": "In our tests on 61 crystals, our DFT code and VASP agreed within 0.05 eV on a centre and 1 point on a share nine times in ten, but another choice of orbitals often changes a share by 10 to 60% of itself, and typically moves a centre by 0.1 eV, or by 0.3 for an early metal's d and 0.7 for a metal's p."}, "notes": ["Our DFT code projects the states on free atoms' orbitals, made orthogonal by Löwdin's method, and our own script averages over energy, so counts and shares are approximate.", "A shell's centre is the mean energy of the middle 80% of its filled states, over all its element's atoms, and its marks are the means around their 10% and 90% points. Its count includes its share of the bonds, so a formally empty shell has one too.", "What a shell has below the lowest energy that is counted, as in the 2s bands of N, O and F, is left out, so its count can be short.", "Energies are from the Fermi level, and states are counted down to −12 eV, or −17 for Sb 5s. A shell may have gaps between its marks, so its centre is a mean and needn't be a level. Weight in a distant band can pull a mark far out, and the centre too.", "Densities of states are of both spins, and are converged to about 5%, except beside narrow peaks and in dips. Those at the Fermi level are averaged over about 0.1 eV, so beside a steep edge they take in its tail.", "The rest of the states lies in shells that aren't named, such as most elements' outer s, or in no orbital, as between the atoms. Most metals' empty p shells aren't projected on, so their neighbours' counts and shares take in part of that weight.", "The empty d shell of Ca is projected on for the shares, and not for the counts.", "The d shells of Ca and Y are wide enough to take in part of the neighbours' states, so their weight in the filled states and at the Fermi level can be too high.", "These states are calculated without spin–orbit coupling, which would split Sb 5p.", "The remaining notes are on the crystal's structure and ground state.", "Without a U, r²SCAN can turn an insulating oxide or halide with moments into a metal.", "r²SCAN can give a metal moments that are too large, or that the real one lacks, and can choose the wrong order."], "caution": "The crystal's structure or ground state is in some doubt; see the notes after the results.", "structure": {"cell": {"a": 12.803, "b": 7.421, "c": 7.33, "beta": 124.38}, "sites": [["Ca", "2a", 0, 0, 0], ["Ca", "2b", 0, 0.5, 0], ["Ca", "2c", 0, 0, 0.5], ["Y", "4f", 0.25, 0.25, 0.5], ["Sb", "2d", 0, 0.5, 0.5], ["Sb", "4e", 0.25, 0.25, 0], ["O", "4i", 0.1282, 0, 0.3892], ["O", "4i", 0.187, 0, 0.9117], ["O", "4i", 0.3956, 0, 0.6179], ["O", "8j", 0.1088, 0.2977, 0.6884], ["O", "8j", 0.1435, 0.2654, 0.1121]], "relaxed_in": "r²SCAN", "starting_structure": "a guess, made by putting other elements into another crystal's structure, and relaxing or resizing it with learned potentials"}, "values": {"filled_shells": {"Y 4d": {"electrons_per_atom": 1.1, "centre_eV": -2.08, "lower_mark_eV": -3.9, "upper_mark_eV": -0.9}, "Sb 5s": {"electrons_per_atom": 0.7, "centre_eV": -7.8, "lower_mark_eV": -9.5, "upper_mark_eV": -5.1}, "Sb 5p": {"electrons_per_atom": 1.1, "centre_eV": -4.43, "lower_mark_eV": -6.6, "upper_mark_eV": -2.6}, "O 2p": {"electrons_per_atom": 5.1, "centre_eV": -1.88, "lower_mark_eV": -4.8, "upper_mark_eV": -0.5}}, "states_at_the_fermi_level_per_eV_per_atom": 0.22, "mean_states_per_eV_per_atom_in_ranges_from_the_fermi_level": {"−1.5 to 0 eV": 1.03, "−0.3 to 0 eV": 0.52, "0 to 0.3 eV": 0.15, "0 to 1.5 eV": 0.03}, "shares_at_the_fermi_level_percent": {"O 2p": 96, "Ca 3d": 1, "Y 4d": 1, "the rest": 2}, "states_at_the_fermi_level_per_eV_per_atom_of_its_element": {"Ca 3d": 0.02, "Y 4d": 0.023, "Sb 5s": 0.001, "Sb 5p": 0.003, "O 2p": 0.33}}, "ground_state": {"method": "r²SCAN", "program": "our DFT code", "energy_above_hull_meV_per_atom": 54, "magnetic_order": "ferromagnetic"}, "notes_on_the_results": {"notes": ["Within 1.5 eV of the Fermi level the density of states, per eV and atom and averaged over about 0.1 eV, is highest (1.25) at −0.95 eV. It stays above half of that from −2.48 to −0.18 eV, which reaches beyond those 1.5 eV. Within 1.5 eV of the Fermi level it is lowest (0.000) at the upper end of that range.", "The remaining notes are on the crystal's structure and ground state.", "The ground state's Fermi level lies about 0.2 eV below a gap of about 3.3 eV, with 1 hole between them for every 22 atoms. A functional without exact exchange, or a high symmetry, can spread out a carrier that the real crystal traps."]}, "run_times": {"this_property": ["Our DFT code, r²SCAN single point with density of states, 2 runs (22 atoms, 6×6×6 k-mesh, 11×11×11 k-mesh for the density of states, spin-polarised): 2.5 to 2.8 min each on 16 vCPUs (AMD EPYC).", "Of these, the runs added for the analysis of the shells (methods run: r²SCAN) used 45 vCPU-minutes.", "Of these, the runs added for the analysis of the Fermi level (methods run: r²SCAN) used 40 vCPU-minutes.", "A calculation may also rest on runs that weren't added for it."]}}